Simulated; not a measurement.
{"series": "Thermal ALD from Rh(hfac)(CO)2 and H2O", "what_changes": "the film or its face", "about": "These values are gathered from the members' own records, and the series may have further members that aren't given here. A pair of members is compared in the methods that have both. The methods disagree on it if two put it in opposite orders, each by more than any stated margin, and it's otherwise too close to tell if one is within that margin. Signs are counted likewise. A percentage is null where the mean size is within the margin. Agreement between methods doesn't show that they're right.", "quantities": [{"quantity": "the lowest temperature at which the film grows, limited or not, in K", "methods_and_checks": ["Our own mean-field simulations of thermal ALD on one face of the film, every 25 °C from 50 to 650 °C, with rate constants from plane-wave DFT: rev-vdW-DF2's structures and vibrations, and each functional's single points. Doses are 10 Pa of the precursor for 2 s and 100 Pa of each co-reactant for 10 s. optB88-vdW is close kin to rev-vdW-DF2, and RPBE has no dispersion, which can give a molecule a false barrier to landing. The model has only the film's own surface and buries free carbon only where a quantity says so, so it can miss the decomposition that ends a real window. It assumes that by-products never return, so that an uphill cycle can run, that a dose of Si or B limits itself, and that just one layer of a compound film can react in a cycle, and mixes freely. It also assumes that H and a co-reactant's own species don't crowd the precursor's, though in DFT's layers they do. Many windows rest on that, so a note gives rev-vdW-DF2's value with shared crowding where it differs. Each cycle has its own list of steps, whose choice can change a carbon-bearing precursor's growth hundreds of times, and decide whether there is any. A full layer can jam, since a step's products need their whole size in it, which can give a false lack of growth. Growth can be very sensitive to those sizes: making one residue 7% smaller cut one cycle's a hundredfold, and giving fragments that differ only in H their own sizes, in place of one, moved some onsets by over 200 K, in several functionals alike. Growth counts as the film's where it's near its composition, the precursor doesn't go on depositing with its residues, and no one foreign solid stays favoured, with over one atom a nm² of its foreign elements on the face, through all the doses (in unlimited growth, the precursor's) of the last cycle, or of most of the last ones where they swing. One usually is after some dose, so a real film may be impure. Growth doesn't count as self-limited where a longer dose of the precursor, or of a co-reactant with Al or Zn, was found to raise the deposit steeply, to several layers. All four functionals put every checked deposition from a halide, a carbonyl or RuO4 too far uphill, by about half of its enthalpy's mean size, so a lack of growth, or etching, may be false even where they agree. This model missed our pass mark against published processes (70% of each outcome right, and temperatures within 50 K, better than guessing their median and 75% in order). So did an earlier version, whose cases guided its changes. It ran at its own doses, on flat faces, and is fitted to no case, but wasn't built blind to any. Growth counted, self-limited or not, at any temperature that the paper tried, unless one foreign solid stayed favoured. The figures are rev-vdW-DF2's. Its new cases are too few for a pass. Of 6 processes that grew the metal, it grew it in 3, but all of those are just old cases with one more dose. In 6 that grew an oxide or a nitride, it grew no metal, but nothing else either. For 7 precursors, its temperatures of decomposition were a mean 219 K from the published ones (42% of the absolute temperature; +162 K with its sign), or 120 K (23%; +40 K) if their carbon can become graphite, against 85 K for guessing their median. Many of the published ones are only upper bounds, and one is disputed. On the old cases, which are no test of the changes, it grew the metal in 19 of the 24 that did (RPBE in 4, and rev-vdW-DF2 in 2 if every adsorbate crowds every other), and wrongly in 3 of the 11 that didn't. It was off by 78 K (16%; +58 K) in 18 lowest reported temperatures of growth, against 47 K for guessing, and by 267 K (50%; +255 K) in 8 of decomposition, or 126 K (24%; +37 K) with graphite, against 86 K. Temperatures outside 50 to 650 °C count as those ends, and without graphite 9 of the 15 precursors didn't decompose below 650 °C. Most of the processes that grew the metal burn the ligands of Ru, Rh or Ir, and none confirms the model's growth from a chloride, or of a silicide or an aluminide. The model also missed our pass mark on published processes for Co, Cu, Ni, Pt, W and four nitrides, with no silicide or aluminide among them. They were listed beforehand, but the model was then changed after runs on closely related cycles, and a few weren't calculated. In rev-vdW-DF2 it grew the metal in 13 of 15 that did (7 if every adsorbate crowds every other, and 4 in RPBE), though two of those were only a Cu precursor's own decomposition. The count stayed at 13 until more of nitrogen's steps were added, which made it 14, but that came after these results had been seen, so the gain is no test. It grew the metal in just 2 of 12 more that had been set aside as poorer tests. It grew a conducting nitride in 2 of 10 that did, and only from 450 °C. Of 28 that gave an oxide, another nitride or nothing, it wrongly grew the conductor in 11 (4 with that crowding), and nothing in 14. With O₂ or O₃ as the only co-reactant, all 12 processes of Co, Cu, Ni and W really gave oxides, but it gave the metal in 7. It was off by a mean 122 K (23% of the absolute temperature; +89 K with its sign) in 11 lowest reported temperatures of growth, most of all on the nitrides, against 79 K for guessing their median. In 11 temperatures of decomposition, many only bounds and none on Cu or Ni, it was off by 264 K (51%; +264 K), or 135 K (26%; +84 K) with graphite, against 66 K. Those figures count as 650 °C the 2 that didn't grow below that, and the 7 that didn't decompose (1 with graphite)."], "members": [{"member": "Rh(100)", "note": "With shared crowding, 548 K. The cycles already deposit from 473 K in rev-vdW-DF2 (solid C), 398 K in r²SCAN+rVV10 (solid C), 423 K in optB88-vdW (solid C) and 523 K in RPBE (solid C), and only the favouring of that solid keeps this from counting. How much of it would form wasn't calculated. The precursor's carbon has no sink in the model's main runs, so any that stays shuts the face, and limits the growth by assumption. A lack of deposition by the precursor alone, or a window's upper end, is therefore no sign that it's stable. In the other limit, if its carbon can also become graphite with no barrier, which may be too easy, the precursor alone still stops up to 650 °C in rev-vdW-DF2. Other residues, or fragments that don't reach bare C, can still shut the face, so that is no sign of stability either. Near or below the simulated amounts of O*, DFT's layers rebuild the face or react, so their saturation is unsure, and a real face may go on reacting.", "rev-vdW-DF2": 498.0, "r²SCAN+rVV10": 498.0, "optB88-vdW": 473.0, "RPBE": 573.0}, {"member": "Rh(111)", "note": "With shared crowding, 748 K. The cycles already deposit from 473 K in rev-vdW-DF2 (solid C), 498 K in r²SCAN+rVV10 (solid C), 473 K in optB88-vdW (solid C) and 573 K in RPBE (solid C), and only the favouring of that solid keeps this from counting. How much of it would form wasn't calculated. At 350 °C rev-vdW-DF2 favours solid RhF3 after Rh(hfac)(CO)2, by 0.03 eV an atom. The model keeps such atoms on top, for another dose to remove, so a real film may be less pure, or that solid. The precursor's carbon has no sink in the model's main runs, so any that stays shuts the face, and limits the growth by assumption. A lack of deposition by the precursor alone, or a window's upper end, is therefore no sign that it's stable. In the other limit, if its carbon can also become graphite with no barrier, which may be too easy, the precursor alone still stops up to 650 °C in rev-vdW-DF2. Other residues, or fragments that don't reach bare C, can still shut the face, so that is no sign of stability either.", "rev-vdW-DF2": 548.0, "r²SCAN+rVV10": 598.0, "optB88-vdW": 573.0, "RPBE": 598.0}, {"member": "Rh(211)", "note": "With shared crowding, 498 K. The cycles already deposit from 398 K in RPBE (solid C), and only the favouring of that solid keeps this from counting. How much of it would form wasn't calculated. At 275 °C rev-vdW-DF2 favours solid RhF3 after Rh(hfac)(CO)2, by 0.10 eV an atom. The model keeps such atoms on top, for another dose to remove, so a real film may be less pure, or that solid. In the model all sites are alike, and each fragment and top has the best place that was found, so on this face every site can act as the step's edge, and the terraces have no paths of their own. As the precursor lands, a ligand already lets go of much of its hold on the metal, so its binding includes that, and its first barriers aren't those of the whole molecule. Whether a search finds such a form is partly chance, and can make similar precursors' binding differ by over 2 eV. The precursor's carbon has no sink in the model's main runs, so any that stays shuts the face, and limits the growth by assumption. A lack of deposition by the precursor alone, or a window's upper end, is therefore no sign that it's stable. In the other limit, if its carbon can also become graphite with no barrier, which may be too easy, the precursor alone still stops up to 650 °C in rev-vdW-DF2. Other residues, or fragments that don't reach bare C, can still shut the face, so that is no sign of stability either.", "rev-vdW-DF2": 398.0, "r²SCAN+rVV10": 348.0, "optB88-vdW": 398.0, "RPBE": 448.0}], "agreement": {"margin": 25.0, "all methods but RPBE": {"on_each_member's_sign": {"agree": 3, "disagree": 0}, "on_each_pair's_order": {"agree": 3, "disagree": 0}}, "all methods": {"on_each_member's_sign": {"agree": 3, "disagree": 0}, "on_each_pair's_order": {"agree": 2, "disagree": 0, "too_close_to_tell": 1}}, "r²SCAN+rVV10 against rev-vdW-DF2": {"on_each_member's_sign": {"agree": 3, "disagree": 0}, "on_each_pair's_order": {"agree": 3, "disagree": 0}, "mean_difference": 0.0, "mean_absolute_difference_as_percent_of_the_mean_size": 6.9, "mean_absolute_difference_in_changes_between_members_as_percent_of_their_mean_size": 66.7}, "optB88-vdW against rev-vdW-DF2": {"on_each_member's_sign": {"agree": 3, "disagree": 0}, "on_each_pair's_order": {"agree": 3, "disagree": 0}, "mean_difference": 0.0, "mean_absolute_difference_as_percent_of_the_mean_size": 3.5, "mean_absolute_difference_in_changes_between_members_as_percent_of_their_mean_size": 33.3}, "RPBE against rev-vdW-DF2": {"on_each_member's_sign": {"agree": 3, "disagree": 0}, "on_each_pair's_order": {"agree": 2, "disagree": 0, "too_close_to_tell": 1}, "mean_difference": 58.3, "mean_absolute_difference_as_percent_of_the_mean_size": 12.1, "mean_absolute_difference_in_changes_between_members_as_percent_of_their_mean_size": 16.7}}}, {"quantity": "the lowest temperature at which one dose of the precursor by itself leaves a C atom a nm² in broken ligands, in K", "methods_and_checks": ["Our own mean-field simulations of thermal ALD on one face of the film, every 25 °C from 50 to 650 °C, with rate constants from plane-wave DFT: rev-vdW-DF2's structures and vibrations, and each functional's single points. Doses are 10 Pa of the precursor for 2 s and 100 Pa of each co-reactant for 10 s. optB88-vdW is close kin to rev-vdW-DF2, and RPBE has no dispersion, which can give a molecule a false barrier to landing. The model has only the film's own surface and buries free carbon only where a quantity says so, so it can miss the decomposition that ends a real window. It assumes that by-products never return, so that an uphill cycle can run, that a dose of Si or B limits itself, and that just one layer of a compound film can react in a cycle, and mixes freely. It also assumes that H and a co-reactant's own species don't crowd the precursor's, though in DFT's layers they do. Many windows rest on that, so a note gives rev-vdW-DF2's value with shared crowding where it differs. Each cycle has its own list of steps, whose choice can change a carbon-bearing precursor's growth hundreds of times, and decide whether there is any. A full layer can jam, since a step's products need their whole size in it, which can give a false lack of growth. Growth can be very sensitive to those sizes: making one residue 7% smaller cut one cycle's a hundredfold, and giving fragments that differ only in H their own sizes, in place of one, moved some onsets by over 200 K, in several functionals alike. Growth counts as the film's where it's near its composition, the precursor doesn't go on depositing with its residues, and no one foreign solid stays favoured, with over one atom a nm² of its foreign elements on the face, through all the doses (in unlimited growth, the precursor's) of the last cycle, or of most of the last ones where they swing. One usually is after some dose, so a real film may be impure. Growth doesn't count as self-limited where a longer dose of the precursor, or of a co-reactant with Al or Zn, was found to raise the deposit steeply, to several layers. All four functionals put every checked deposition from a halide, a carbonyl or RuO4 too far uphill, by about half of its enthalpy's mean size, so a lack of growth, or etching, may be false even where they agree. This model missed our pass mark against published processes (70% of each outcome right, and temperatures within 50 K, better than guessing their median and 75% in order). So did an earlier version, whose cases guided its changes. It ran at its own doses, on flat faces, and is fitted to no case, but wasn't built blind to any. Growth counted, self-limited or not, at any temperature that the paper tried, unless one foreign solid stayed favoured. The figures are rev-vdW-DF2's. Its new cases are too few for a pass. Of 6 processes that grew the metal, it grew it in 3, but all of those are just old cases with one more dose. In 6 that grew an oxide or a nitride, it grew no metal, but nothing else either. For 7 precursors, its temperatures of decomposition were a mean 219 K from the published ones (42% of the absolute temperature; +162 K with its sign), or 120 K (23%; +40 K) if their carbon can become graphite, against 85 K for guessing their median. Many of the published ones are only upper bounds, and one is disputed. On the old cases, which are no test of the changes, it grew the metal in 19 of the 24 that did (RPBE in 4, and rev-vdW-DF2 in 2 if every adsorbate crowds every other), and wrongly in 3 of the 11 that didn't. It was off by 78 K (16%; +58 K) in 18 lowest reported temperatures of growth, against 47 K for guessing, and by 267 K (50%; +255 K) in 8 of decomposition, or 126 K (24%; +37 K) with graphite, against 86 K. Temperatures outside 50 to 650 °C count as those ends, and without graphite 9 of the 15 precursors didn't decompose below 650 °C. Most of the processes that grew the metal burn the ligands of Ru, Rh or Ir, and none confirms the model's growth from a chloride, or of a silicide or an aluminide. The model also missed our pass mark on published processes for Co, Cu, Ni, Pt, W and four nitrides, with no silicide or aluminide among them. They were listed beforehand, but the model was then changed after runs on closely related cycles, and a few weren't calculated. In rev-vdW-DF2 it grew the metal in 13 of 15 that did (7 if every adsorbate crowds every other, and 4 in RPBE), though two of those were only a Cu precursor's own decomposition. The count stayed at 13 until more of nitrogen's steps were added, which made it 14, but that came after these results had been seen, so the gain is no test. It grew the metal in just 2 of 12 more that had been set aside as poorer tests. It grew a conducting nitride in 2 of 10 that did, and only from 450 °C. Of 28 that gave an oxide, another nitride or nothing, it wrongly grew the conductor in 11 (4 with that crowding), and nothing in 14. With O₂ or O₃ as the only co-reactant, all 12 processes of Co, Cu, Ni and W really gave oxides, but it gave the metal in 7. It was off by a mean 122 K (23% of the absolute temperature; +89 K with its sign) in 11 lowest reported temperatures of growth, most of all on the nitrides, against 79 K for guessing their median. In 11 temperatures of decomposition, many only bounds and none on Cu or Ni, it was off by 264 K (51%; +264 K), or 135 K (26%; +84 K) with graphite, against 66 K. Those figures count as 650 °C the 2 that didn't grow below that, and the 7 that didn't decompose (1 with graphite)."], "members": [{"member": "Rh(100)", "note": "Perhaps lower in rev-vdW-DF2, r²SCAN+rVV10, optB88-vdW and RPBE. The precursor's carbon has no sink in the model's main runs, so any that stays shuts the face, and limits the growth by assumption. A lack of deposition by the precursor alone, or a window's upper end, is therefore no sign that it's stable. In the other limit, if its carbon can also become graphite with no barrier, which may be too easy, the precursor alone still stops up to 650 °C in rev-vdW-DF2. Other residues, or fragments that don't reach bare C, can still shut the face, so that is no sign of stability either. Near or below the simulated amounts of O*, DFT's layers rebuild the face or react, so their saturation is unsure, and a real face may go on reacting.", "rev-vdW-DF2": 323.0, "r²SCAN+rVV10": 323.0, "optB88-vdW": 323.0, "RPBE": 323.0}, {"member": "Rh(111)", "note": "Perhaps lower in rev-vdW-DF2 and optB88-vdW. The precursor's carbon has no sink in the model's main runs, so any that stays shuts the face, and limits the growth by assumption. A lack of deposition by the precursor alone, or a window's upper end, is therefore no sign that it's stable. In the other limit, if its carbon can also become graphite with no barrier, which may be too easy, the precursor alone still stops up to 650 °C in rev-vdW-DF2. Other residues, or fragments that don't reach bare C, can still shut the face, so that is no sign of stability either.", "rev-vdW-DF2": 323.0, "r²SCAN+rVV10": 348.0, "optB88-vdW": 323.0, "RPBE": 498.0}, {"member": "Rh(211)", "note": "Perhaps lower in rev-vdW-DF2, r²SCAN+rVV10, optB88-vdW and RPBE. In the model all sites are alike, and each fragment and top has the best place that was found, so on this face every site can act as the step's edge, and the terraces have no paths of their own. As the precursor lands, a ligand already lets go of much of its hold on the metal, so its binding includes that, and its first barriers aren't those of the whole molecule. Whether a search finds such a form is partly chance, and can make similar precursors' binding differ by over 2 eV. The precursor's carbon has no sink in the model's main runs, so any that stays shuts the face, and limits the growth by assumption. A lack of deposition by the precursor alone, or a window's upper end, is therefore no sign that it's stable. In the other limit, if its carbon can also become graphite with no barrier, which may be too easy, the precursor alone still stops up to 650 °C in rev-vdW-DF2. Other residues, or fragments that don't reach bare C, can still shut the face, so that is no sign of stability either.", "rev-vdW-DF2": 323.0, "r²SCAN+rVV10": 323.0, "optB88-vdW": 323.0, "RPBE": 323.0}], "agreement": {"margin": 25.0, "all methods but RPBE": {"on_each_member's_sign": {"agree": 3, "disagree": 0}, "on_each_pair's_order": {"agree": 0, "disagree": 0, "too_close_to_tell": 3}}, "all methods": {"on_each_member's_sign": {"agree": 3, "disagree": 0}, "on_each_pair's_order": {"agree": 0, "disagree": 0, "too_close_to_tell": 3}}, "r²SCAN+rVV10 against rev-vdW-DF2": {"on_each_member's_sign": {"agree": 3, "disagree": 0}, "on_each_pair's_order": {"agree": 0, "disagree": 0, "too_close_to_tell": 3}, "mean_difference": 8.33, "mean_absolute_difference_as_percent_of_the_mean_size": 2.6, "mean_absolute_difference_in_changes_between_members_as_percent_of_their_mean_size": null}, "optB88-vdW against rev-vdW-DF2": {"on_each_member's_sign": {"agree": 3, "disagree": 0}, "on_each_pair's_order": {"agree": 0, "disagree": 0, "too_close_to_tell": 3}, "mean_difference": 0.0, "mean_absolute_difference_as_percent_of_the_mean_size": 0.0, "mean_absolute_difference_in_changes_between_members_as_percent_of_their_mean_size": null}, "RPBE against rev-vdW-DF2": {"on_each_member's_sign": {"agree": 3, "disagree": 0}, "on_each_pair's_order": {"agree": 0, "disagree": 0, "too_close_to_tell": 3}, "mean_difference": 58.3, "mean_absolute_difference_as_percent_of_the_mean_size": 18.1, "mean_absolute_difference_in_changes_between_members_as_percent_of_their_mean_size": null}}}, {"quantity": "the width of the film's window of self-limited growth up to 400 °C, in K (25 for each temperature in it)", "methods_and_checks": ["Our own mean-field simulations of thermal ALD on one face of the film, every 25 °C from 50 to 650 °C, with rate constants from plane-wave DFT: rev-vdW-DF2's structures and vibrations, and each functional's single points. Doses are 10 Pa of the precursor for 2 s and 100 Pa of each co-reactant for 10 s. optB88-vdW is close kin to rev-vdW-DF2, and RPBE has no dispersion, which can give a molecule a false barrier to landing. The model has only the film's own surface and buries free carbon only where a quantity says so, so it can miss the decomposition that ends a real window. It assumes that by-products never return, so that an uphill cycle can run, that a dose of Si or B limits itself, and that just one layer of a compound film can react in a cycle, and mixes freely. It also assumes that H and a co-reactant's own species don't crowd the precursor's, though in DFT's layers they do. Many windows rest on that, so a note gives rev-vdW-DF2's value with shared crowding where it differs. Each cycle has its own list of steps, whose choice can change a carbon-bearing precursor's growth hundreds of times, and decide whether there is any. A full layer can jam, since a step's products need their whole size in it, which can give a false lack of growth. Growth can be very sensitive to those sizes: making one residue 7% smaller cut one cycle's a hundredfold, and giving fragments that differ only in H their own sizes, in place of one, moved some onsets by over 200 K, in several functionals alike. Growth counts as the film's where it's near its composition, the precursor doesn't go on depositing with its residues, and no one foreign solid stays favoured, with over one atom a nm² of its foreign elements on the face, through all the doses (in unlimited growth, the precursor's) of the last cycle, or of most of the last ones where they swing. One usually is after some dose, so a real film may be impure. Growth doesn't count as self-limited where a longer dose of the precursor, or of a co-reactant with Al or Zn, was found to raise the deposit steeply, to several layers. All four functionals put every checked deposition from a halide, a carbonyl or RuO4 too far uphill, by about half of its enthalpy's mean size, so a lack of growth, or etching, may be false even where they agree. This model missed our pass mark against published processes (70% of each outcome right, and temperatures within 50 K, better than guessing their median and 75% in order). So did an earlier version, whose cases guided its changes. It ran at its own doses, on flat faces, and is fitted to no case, but wasn't built blind to any. Growth counted, self-limited or not, at any temperature that the paper tried, unless one foreign solid stayed favoured. The figures are rev-vdW-DF2's. Its new cases are too few for a pass. Of 6 processes that grew the metal, it grew it in 3, but all of those are just old cases with one more dose. In 6 that grew an oxide or a nitride, it grew no metal, but nothing else either. For 7 precursors, its temperatures of decomposition were a mean 219 K from the published ones (42% of the absolute temperature; +162 K with its sign), or 120 K (23%; +40 K) if their carbon can become graphite, against 85 K for guessing their median. Many of the published ones are only upper bounds, and one is disputed. On the old cases, which are no test of the changes, it grew the metal in 19 of the 24 that did (RPBE in 4, and rev-vdW-DF2 in 2 if every adsorbate crowds every other), and wrongly in 3 of the 11 that didn't. It was off by 78 K (16%; +58 K) in 18 lowest reported temperatures of growth, against 47 K for guessing, and by 267 K (50%; +255 K) in 8 of decomposition, or 126 K (24%; +37 K) with graphite, against 86 K. Temperatures outside 50 to 650 °C count as those ends, and without graphite 9 of the 15 precursors didn't decompose below 650 °C. Most of the processes that grew the metal burn the ligands of Ru, Rh or Ir, and none confirms the model's growth from a chloride, or of a silicide or an aluminide. The model also missed our pass mark on published processes for Co, Cu, Ni, Pt, W and four nitrides, with no silicide or aluminide among them. They were listed beforehand, but the model was then changed after runs on closely related cycles, and a few weren't calculated. In rev-vdW-DF2 it grew the metal in 13 of 15 that did (7 if every adsorbate crowds every other, and 4 in RPBE), though two of those were only a Cu precursor's own decomposition. The count stayed at 13 until more of nitrogen's steps were added, which made it 14, but that came after these results had been seen, so the gain is no test. It grew the metal in just 2 of 12 more that had been set aside as poorer tests. It grew a conducting nitride in 2 of 10 that did, and only from 450 °C. Of 28 that gave an oxide, another nitride or nothing, it wrongly grew the conductor in 11 (4 with that crowding), and nothing in 14. With O₂ or O₃ as the only co-reactant, all 12 processes of Co, Cu, Ni and W really gave oxides, but it gave the metal in 7. It was off by a mean 122 K (23% of the absolute temperature; +89 K with its sign) in 11 lowest reported temperatures of growth, most of all on the nitrides, against 79 K for guessing their median. In 11 temperatures of decomposition, many only bounds and none on Cu or Ni, it was off by 264 K (51%; +264 K), or 135 K (26%; +84 K) with graphite, against 66 K. Those figures count as 650 °C the 2 that didn't grow below that, and the 7 that didn't decompose (1 with graphite)."], "members": [{"member": "Rh(100)", "note": "With shared crowding, 100 K. The precursor's carbon has no sink in the model's main runs, so any that stays shuts the face, and limits the growth by assumption. A lack of deposition by the precursor alone, or a window's upper end, is therefore no sign that it's stable. In the other limit, if its carbon can also become graphite with no barrier, which may be too easy, the precursor alone still stops up to 650 °C in rev-vdW-DF2. Other residues, or fragments that don't reach bare C, can still shut the face, so that is no sign of stability either. Near or below the simulated amounts of O*, DFT's layers rebuild the face or react, so their saturation is unsure, and a real face may go on reacting.", "rev-vdW-DF2": 200.0, "r²SCAN+rVV10": 200.0, "optB88-vdW": 225.0, "RPBE": 125.0}, {"member": "Rh(111)", "note": "With shared crowding, 0 K. At 350 °C rev-vdW-DF2 favours solid RhF3 after Rh(hfac)(CO)2, by 0.03 eV an atom. The model keeps such atoms on top, for another dose to remove, so a real film may be less pure, or that solid. The precursor's carbon has no sink in the model's main runs, so any that stays shuts the face, and limits the growth by assumption. A lack of deposition by the precursor alone, or a window's upper end, is therefore no sign that it's stable. In the other limit, if its carbon can also become graphite with no barrier, which may be too easy, the precursor alone still stops up to 650 °C in rev-vdW-DF2. Other residues, or fragments that don't reach bare C, can still shut the face, so that is no sign of stability either.", "rev-vdW-DF2": 150.0, "r²SCAN+rVV10": 100.0, "optB88-vdW": 125.0, "RPBE": 100.0}, {"member": "Rh(211)", "note": "With shared crowding, 200 K. At 275 °C rev-vdW-DF2 favours solid RhF3 after Rh(hfac)(CO)2, by 0.10 eV an atom. The model keeps such atoms on top, for another dose to remove, so a real film may be less pure, or that solid. In the model all sites are alike, and each fragment and top has the best place that was found, so on this face every site can act as the step's edge, and the terraces have no paths of their own. As the precursor lands, a ligand already lets go of much of its hold on the metal, so its binding includes that, and its first barriers aren't those of the whole molecule. Whether a search finds such a form is partly chance, and can make similar precursors' binding differ by over 2 eV. The precursor's carbon has no sink in the model's main runs, so any that stays shuts the face, and limits the growth by assumption. A lack of deposition by the precursor alone, or a window's upper end, is therefore no sign that it's stable. In the other limit, if its carbon can also become graphite with no barrier, which may be too easy, the precursor alone still stops up to 650 °C in rev-vdW-DF2. Other residues, or fragments that don't reach bare C, can still shut the face, so that is no sign of stability either.", "rev-vdW-DF2": 300.0, "r²SCAN+rVV10": 325.0, "optB88-vdW": 300.0, "RPBE": 250.0}], "agreement": {"margin": 25.0, "all methods but RPBE": {"on_each_member's_sign": {"agree": 3, "disagree": 0}, "on_each_pair's_order": {"agree": 3, "disagree": 0}}, "all methods": {"on_each_member's_sign": {"agree": 3, "disagree": 0}, "on_each_pair's_order": {"agree": 2, "disagree": 0, "too_close_to_tell": 1}}, "r²SCAN+rVV10 against rev-vdW-DF2": {"on_each_member's_sign": {"agree": 3, "disagree": 0}, "on_each_pair's_order": {"agree": 3, "disagree": 0}, "mean_difference": -8.33, "mean_absolute_difference_as_percent_of_the_mean_size": 11.5, "mean_absolute_difference_in_changes_between_members_as_percent_of_their_mean_size": 50.0}, "optB88-vdW against rev-vdW-DF2": {"on_each_member's_sign": {"agree": 3, "disagree": 0}, "on_each_pair's_order": {"agree": 3, "disagree": 0}, "mean_difference": 0.0, "mean_absolute_difference_as_percent_of_the_mean_size": 7.7, "mean_absolute_difference_in_changes_between_members_as_percent_of_their_mean_size": 33.3}, "RPBE against rev-vdW-DF2": {"on_each_member's_sign": {"agree": 3, "disagree": 0}, "on_each_pair's_order": {"agree": 2, "disagree": 0, "too_close_to_tell": 1}, "mean_difference": -58.3, "mean_absolute_difference_as_percent_of_the_mean_size": 26.9, "mean_absolute_difference_in_changes_between_members_as_percent_of_their_mean_size": 16.7}}}]}